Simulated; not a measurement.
{"property": "local vibrational modes of a defect", "host": "wurtzite GaN", "formula": "GaN", "defect": "B on a site of Ga paired with Mn on a site of Ga", "symbol": "B_Ga–Mn_Ga", "charge": "+2", "space_group_of_the_host": "P6_3mc", "series": ["Local modes of B on a site of Ga paired with another defect, in wurtzite GaN", "Local modes of B_Ga–Mn_Ga in wurtzite GaN, by charge", "Local modes of B_Ga–Mn_Ga(+2) across hosts"], "method": "Every value is calculated by DFT, and not measured, in the plane-wave PAW program VASP 6.6.1, and is in the meta-GGA r²SCAN unless it's under another method's name. The cell has 72 sites, on the lattice of r²SCAN in our DFT code, with one mean-value k-point, a cutoff of 500 eV and the PAW files B_GW, Ga_d_GW, Mn_pv and N_GW_new. Its charge has a uniform background, and its forces no correction for that. Each run began with a rough one in PBEsol, from neutral atoms, whose mismatch in charge can set off a BRMIX warning there. The form and spin that it starts from were the lowest at this charge in HSE06, in a search of many sites, shapes and spins in our DFT code, on an earlier build, in which this charge is stable for some Fermi levels. That leaves out states whose carrier spreads into the host's bands. Such a search misses a lower form in about 4% of cases. r²SCAN relaxed that start, and moved the light atom (B#1) by ±0.02 Å along three axes. The other force constants began as the perfect supercell's in r²SCAN, with guessed springs for new bonds. Those that a local mode needs were then calculated, by further moves along it, until at least 95% of it lay along calculated moves. That analysis is by our own code. To compare methods, the screened hybrid HSE06 and the GGAs PBEsol and RPBE were each set to relax the defect in that cell, and to move it there along the highest of those modes, up to three (only the highest of a degenerate set), allowing for a small change in their shape. All keep that one lattice. Each method's own would change its values. There is no dispersion term, spin–orbit coupling, temperature or zero-point expansion of the lattice.", "lab_check": "For modes of heavier atoms, r²SCAN passed a check against 45 measured lines in semiconductors, with none in an oxide. It found no mode for one. Its harmonic values of the rest were 2.0% off on average and 9% at worst, and its changes between defects in one host were 8% off, with the right sign in 269 of the 270 that were over 3%. HSE06 was about 2% off, and PBEsol and RPBE 3 to 4% too low. Over both H and heavier atoms, 45 isotope shifts were 4.6% off. Most of the measured lines were read in abstracts, reviews and tables, and no mode in a gap of the host's bands was among them.", "known_error": "In 95 defects in oxides, nitrides and other crystals with wide gaps, a cell of about twice this size changed local modes by 0.5% on average and 2.6% at most, but for one that relaxed otherwise. A 2×2×2 k-mesh changed those of about 120 defects by 0.2% on average and 3% at most. Harder PAW files at 950 eV changed 115 defects' modes by 0.5% on average and 7% at most. Moving every atom changed three defects' by at most 0.2%. A mode near a band's edge can count as local in one cell and not in another, and one can be missed if it's weakly localised, above all in a gap, or if it lies mostly on a displaced neighbour. Under 1,000 cm⁻¹ HSE06's values, which come from its forces, are now and then rough. ", "definitions": "A local mode here lies outside the perfect crystal's phonon bands (over 1% above their top, or in a gap and 2.5% clear of them), and has at least 30% of its kinetic energy on the light atoms and their neighbours. The defect's other atoms may have modes of their own, which are given apart, and only where they were calculated and lie over 2% above the bands. The point group is that of the atoms within about 3 Å of the defect, to 0.05 Å. Modes that it makes degenerate are given as one, at their mean, since the cell's shape and its k-points can split them, and can lower the point group too. Wavenumbers are harmonic unless they're called anharmonic, and are for each element's commonest isotope. Whether a mode shows in infrared absorption or Raman scattering isn't calculated. A light atom's force constants and own wavenumbers are with every other atom held, along its three principal axes, and aren't lines of a spectrum. Its quartiles are those of the wavenumbers among which its kinetic energy along that axis is shared once all atoms move. Inside the host's bands these are rough, since they rest mostly on the perfect crystal's force constants, and are no sharp lines. A small v is a vacancy.", "notes": ["In the run with a net spin of 0 μB the energy stopped changing before the density was self-consistent, so that energy is rough."], "structure_in_r²SCAN": {"shape": "One B lies 0.50 Å from a 4-fold site of Ga, with 3 N at 1.53 Å. One Mn lies on a 4-fold site of Ga, with 4 N at 1.71 to 1.86 Å. Those two atoms are 3.62 Å apart.", "point_group": "Cs", "atoms_Å": {"B#1": "0.000 0.000 0.000", "N#2": "-0.984 0.959 -0.672", "N#3": "0.337 -1.336 -0.668", "N#4": "0.317 0.186 1.490", "Mn#5": "2.036 1.177 -2.756", "N#6": "2.162 1.258 -1.053"}, "largest_force_left_eV/Å": 0.006}, "electrons_in_r²SCAN": {"net_spin_μB": 2, "moments_in_the_atoms'_spheres_μB": {"Mn#5": 1.92}, "least_gap_within_one_spin_at_the_k_point_eV": 1.65, "energies_of_other_net_spins_above_it_unrelaxed_eV": {"0 μB, with every electron paired (opposed spins weren't tried, and may lie lower)": 1.22, "4 μB": 1.91}}, "top_of_the_host's_phonon_bands_in_r²SCAN": "742 cm⁻¹, from the force constants of a perfect cell of 156 sites. Those lack the long-range field of the longest longitudinal optical waves, which may lie higher, or in a gap. Without that field a gap among the optical bands can also close, and a mode in it then isn't listed.", "local_modes": [{"r²SCAN_wavenumber_cm⁻¹": 926, "degeneracy": 1, "lies": "25% above the host's phonon bands", "shares_of_its_kinetic_energy": {"B#1": 0.67, "N#2": 0.15, "N#3": 0.11, "N#4": 0.02}, "moves_for_a_longest_of_1": {"B#1": "0.52 -0.85 0.10", "N#2": "-0.22 0.31 -0.16", "N#3": "-0.15 0.30 0.10", "N#4": "-0.09 0.13 -0.03"}, "changes_of_bonds_with_those_moves": {"B#1–N#2": 1.32, "B#1–N#3": -1.15, "B#1–N#4": -0.13}, "direction_of_B#1's_move": "84° from the c axis", "isotopes_in_r²SCAN": [{"change": "¹⁰B in place of ¹¹B at B#1", "wavenumber_cm⁻¹": 957, "shift_cm⁻¹": 30.9}], "by_method_cm⁻¹": {"r²SCAN": 926, "HSE06": 948, "PBEsol": 931, "RPBE": 946}, "methods'_range_as_%_of_their_mean": 2.4}, {"r²SCAN_wavenumber_cm⁻¹": 915, "degeneracy": 1, "lies": "23% above the host's phonon bands", "shares_of_its_kinetic_energy": {"B#1": 0.67, "N#4": 0.12, "N#3": 0.09, "N#2": 0.06}, "moves_for_a_longest_of_1": {"B#1": "-0.23 -0.25 -0.94", "N#2": "0.11 -0.05 0.24", "N#3": "-0.02 0.19 0.26", "N#4": "0.08 0.07 0.36", "N#6": "0.01 0.01 0.06"}, "changes_of_bonds_with_those_moves": {"B#1–N#2": -0.61, "B#1–N#3": -0.87, "B#1–N#4": 1.37}, "direction_of_B#1's_move": "20° from the c axis", "isotopes_in_r²SCAN": [{"change": "¹⁰B in place of ¹¹B at B#1", "wavenumber_cm⁻¹": 945, "shift_cm⁻¹": 30.4}], "by_method_cm⁻¹": {"r²SCAN": 915, "HSE06": 935, "PBEsol": 919, "RPBE": 933}, "methods'_range_as_%_of_their_mean": 2.2}, {"r²SCAN_wavenumber_cm⁻¹": 799, "degeneracy": 1, "lies": "8% above the host's phonon bands", "motion": "It's mostly a motion of other atoms, with under a tenth of its kinetic energy on B#1.", "shares_of_its_kinetic_energy": {"N#4": 0.29, "N#3": 0.28, "N#2": 0.27, "N#6": 0.07}, "moves_for_a_longest_of_1": {"B#1": "-0.25 -0.12 0.00", "N#2": "-0.45 0.69 -0.52", "N#3": "0.37 -0.74 -0.51", "N#4": "0.35 0.19 0.92", "Mn#5": "-0.01 -0.01 -0.10", "N#6": "0.11 0.06 0.47"}, "changes_of_bonds_with_those_moves": {"B#1–N#2": 0.86, "B#1–N#3": 0.9, "B#1–N#4": 1.05}, "by_method_cm⁻¹": {"r²SCAN": 799, "HSE06": 807, "PBEsol": 782, "RPBE": 793}, "methods'_range_as_%_of_their_mean": 3.2}, {"r²SCAN_wavenumber_cm⁻¹": 503, "degeneracy": 1, "lies": "in the gap between the host's phonon bands, from 342 to 538 cm⁻¹", "motion": "It's mostly a motion of other atoms, with under a tenth of its kinetic energy on B#1.", "shares_of_its_kinetic_energy": {"N#3": 0.48, "N#4": 0.23, "N#6": 0.06, "N#2": 0.02}, "moves_for_a_longest_of_1": {"N#2": "0.14 0.15 0.06", "N#3": "-0.89 -0.44 0.13", "N#4": "0.62 0.21 -0.19", "N#6": "0.21 -0.27 -0.02"}, "changes_of_bonds_with_those_moves": {"B#1–N#3": 0.13}, "isotopes_in_r²SCAN": [{"change": "¹⁵N in place of ¹⁴N at N#3", "wavenumber_cm⁻¹": 494, "shift_cm⁻¹": -8.6}]}, {"r²SCAN_wavenumber_cm⁻¹": 500, "degeneracy": 1, "lies": "in the gap between the host's phonon bands, from 342 to 538 cm⁻¹", "motion": "It's mostly a motion of other atoms, with under a tenth of its kinetic energy on B#1.", "shares_of_its_kinetic_energy": {"N#2": 0.45, "N#4": 0.22, "N#6": 0.05}, "moves_for_a_longest_of_1": {"B#1": "-0.05 -0.05 0.00", "N#2": "-0.82 -0.56 0.13", "N#3": "0.13 0.00 0.08", "N#4": "0.51 0.44 -0.20", "N#6": "-0.13 0.29 -0.02"}, "changes_of_bonds_with_those_moves": {"B#1–N#2": 0.12}, "isotopes_in_r²SCAN": [{"change": "¹⁵N in place of ¹⁴N at N#2", "wavenumber_cm⁻¹": 492, "shift_cm⁻¹": -8.1}]}, {"r²SCAN_wavenumber_cm⁻¹": 435, "degeneracy": 1, "lies": "in the gap between the host's phonon bands, from 342 to 538 cm⁻¹", "shares_of_its_kinetic_energy": {"B#1": 0.26, "N#4": 0.22, "N#3": 0.16, "N#2": 0.15}, "moves_for_a_longest_of_1": {"B#1": "0.50 0.19 -0.84", "N#2": "0.23 0.08 -0.62", "N#3": "0.29 0.01 -0.62", "N#4": "0.31 0.12 -0.74", "Mn#5": "-0.02 -0.01 0.04", "N#6": "0.18 0.11 0.06"}, "direction_of_B#1's_move": "33° from the c axis", "isotopes_in_r²SCAN": [{"change": "¹⁰B in place of ¹¹B at B#1", "wavenumber_cm⁻¹": 440, "shift_cm⁻¹": 5.2}]}, {"r²SCAN_wavenumber_cm⁻¹": 429, "degeneracy": 1, "lies": "in the gap between the host's phonon bands, from 342 to 538 cm⁻¹", "shares_of_its_kinetic_energy": {"N#3": 0.26, "N#2": 0.26, "B#1": 0.19, "N#4": 0.11}, "moves_for_a_longest_of_1": {"B#1": "0.45 -0.85 0.10", "N#2": "0.50 -0.86 0.04", "N#3": "0.48 -0.87 0.11", "N#4": "0.29 -0.56 0.09", "N#6": "0.00 -0.05 0.00"}, "isotopes_in_r²SCAN": [{"change": "¹⁰B in place of ¹¹B at B#1", "wavenumber_cm⁻¹": 433, "shift_cm⁻¹": 3.7}]}, {"r²SCAN_wavenumber_cm⁻¹": 419, "degeneracy": 1, "lies": "in the gap between the host's phonon bands, from 342 to 538 cm⁻¹", "shares_of_its_kinetic_energy": {"N#4": 0.29, "B#1": 0.24, "N#3": 0.15, "N#2": 0.14}, "moves_for_a_longest_of_1": {"B#1": "0.81 0.49 0.34", "N#2": "0.51 0.26 0.35", "N#3": "0.48 0.35 0.36", "N#4": "0.74 0.45 0.46", "N#6": "0.08 0.05 0.03"}, "direction_of_B#1's_move": "70° from the c axis", "isotopes_in_r²SCAN": [{"change": "¹⁰B in place of ¹¹B at B#1", "wavenumber_cm⁻¹": 423, "shift_cm⁻¹": 4.5}]}], "modes_above_the_bands_on_the_defect's_other_atoms": [{"r²SCAN_wavenumber_cm⁻¹": 823, "atom_with_the_largest_share": "N (62%), 2.7 Å from the nearest light atom, with Mn at 1.71 Å, Ga at 2.00 Å and Ga at 2.00 Å"}], "light_atoms_in_r²SCAN": [{"atom": "B#1", "neighbours_Å": {"N#2": 1.53, "N#3": 1.532, "N#4": 1.535}, "principal_axes": [{"axis": "-0.53 0.84 -0.12", "force_constant_eV/Å²": 26.3, "own_wavenumber_cm⁻¹": 806, "quartiles_cm⁻¹": [570, 930, 930]}, {"axis": "-0.23 -0.28 -0.93", "force_constant_eV/Å²": 25.7, "own_wavenumber_cm⁻¹": 797, "quartiles_cm⁻¹": [430, 910, 910]}, {"axis": "0.81 0.47 -0.34", "force_constant_eV/Å²": 15.2, "own_wavenumber_cm⁻¹": 613, "quartiles_cm⁻¹": [430, 660, 730]}]}], "bonds_by_method_Å": {"mean from B#1 to N#2, N#3 and N#4": {"r²SCAN": 1.532, "HSE06": 1.531, "PBEsol": 1.534, "RPBE": 1.53}}, "host_crystal": {"primitive_cell_Å": ["3.1839 0.0000 0.0000", "-1.5920 2.7574 0.0000", "0.0000 0.0000 5.1846"], "supercell_matrices": {"72 sites": [[-2, 1, 1], [2, -1, 1], [3, 3, 1]]}}, "run_times": ["r²SCAN relaxation, force constants and local modes, in VASP, in the small cell (72 atoms): 14,832 s on 16 vCPUs (AMD EPYC).", "HSE06 relaxation and displacements, in VASP, in the small cell (72 atoms): 15,926 s on 32 vCPUs (Intel Xeon).", "PBEsol relaxation and displacements, in VASP, in the small cell (72 atoms): 1,569 s on 16 vCPUs (AMD EPYC).", "RPBE relaxation and displacements, in VASP, in the small cell (72 atoms): 1,834 s on 16 vCPUs (AMD EPYC).", "r²SCAN single point at another spin, in VASP, in the small cell, 2 runs (72 atoms): 242 to 501 s each on 16 vCPUs (Intel Xeon)."]}